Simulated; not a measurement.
{"title": "Electromigration through the bulk of ScAl: activation energies and diffusion coefficients", "crystal": {"formula": "ScAl", "structure": "CsCl type", "space group": "Pm-3m (221)", "r²SCAN conventional cell's edges in Å, and its angles": [3.37, 3.37, 3.37, 90.0, 90.0, 90.0]}, "method": "Plane-wave PAW DFT in our DFT code, in a periodic cell of 108 sites, at the perfect crystal's lattice at 0 K, with no spin–orbit coupling or zero-point energy. The learned potential PET-MAD proposed the starting structures, and gives none of the values. Structures and vibrations are r²SCAN's, without spin, with 0.25 eV of Gaussian smearing and k-points about 0.22 Å⁻¹ apart. Energies are single points on an interpolated mesh that is three times as fine, extrapolated from 0.15 eV of smearing to none, each with a search for lower electronic and magnetic states at 0.31 Å⁻¹. PBEsol and RPBE take those structures, scaled to their own volumes of the crystal. The smooth cutoff's middle is 360 eV in r²SCAN and 360 eV in the others. Each energy is corrected to zero pressure, by r²SCAN's stress and bulk modulus. Saddles are from climbing-image elastic bands, and each carrier counts only the lowest routes that were found.", "lab_check": "This method missed its lab check. The main method differed from the measured values of 12 energies of vacancies' formation and migration by 12% on average; 5 elements' activation energies of self-diffusion by 3% on average; 5 elements' diffusion coefficients at high temperatures by a factor of 6.9 on average (all too low); 7 tracers' activation energies in compounds by 27% on average (5 too high); and 4 tracers' diffusion coefficients in compounds by a factor of 110 on average (all too low). Those are in Al, Co, Cu, Mo, MoSi2, Ni2Si, Ni3Al, NiAl, TiAl and W, and we found no firm value for Ru, Rh or Ir. Only the compounds' tracers were outside our limits. Compounds were taken as exactly stoichiometric, though a slight excess of one element can move their energies by more than these misses.", "our_tests": "In r²SCAN, in five or six crystals of high symmetry, cells of over twice the size moved 24 single defects' formation energies by 2% on average (0.13 eV at most), and 10 vacancies' barriers by 2% (0.08 eV). One of those cells' 9 searches for an interstitial missed its lowest form, by 0.2 eV. Denser k-points moved such energies by under 1% on average, and prefactors by up to threefold. A second search, on another potential, repeated 20 of 20 defects' barriers, and VASP's single points differed on 13 by under 1% on average (0.04 eV at most). A search can still miss a lower form or route. ", "about": "A current moves atoms by biasing their diffusion, and this gives that diffusion through the bulk, from the listed carriers alone. Their walks' count of parallel paths can be threefold off. A narrow line's surfaces and boundaries are usually faster. An activation energy is the slope of an Arrhenius plot at 300 °C, and includes the carrier's formation. An element's D is its drift speed under a unit force on its atoms, times kT. It counts only net transport. Cycles that swap like atoms add nothing to it, so a tracer can diffuse many times faster, with a lower activation energy. The faster element's drift first changes the composition, while a void needs whole formula units to leave, whose D is that with the composition kept. The divacancy has one vacancy of each element, and an antisite's vacancy is on the sites that the antisite has joined. Defects are dilute and in equilibrium, which a real film may be far from at 400 °C or less. All methods take their entropies from r²SCAN's classical harmonic vibrations, with any under 1.0 THz raised to that, and with an even thermal expansion to first order. Electrons' and spins' entropies are left out. A compound's formation energies are effective ones: the slope of the Arrhenius plot of a defect's number at 300 °C, at a fixed composition, which is about zero for the defect that holds an excess. An excess of either element is held in solution, though a real crystal may shed it as another phase. The temperatures stand for a working chip, an accelerated test and the hottest step in making its wiring, at zero pressure. The current's force isn't calculated here.", "carriers that rest as other defects, in r²SCAN": {"Sc interstitial": "Sc on Al's site and Al interstitial"}, "by composition": {"stoichiometric": {"in any direction": {"each carrier's activation energy at its limiting saddle, eV": {"Al vacancy": {"r²SCAN": 2.97, "PBEsol": 3.08, "RPBE": 2.55}, "Sc vacancy": {"r²SCAN": 2.3, "PBEsol": 2.37, "RPBE": 1.95}, "Al antisite with a vacancy": {"r²SCAN": 3.24, "PBEsol": 3.18, "RPBE": 2.8}, "Sc antisite with a vacancy": {"r²SCAN": 3.54, "PBEsol": 3.75, "RPBE": 3.03}, "divacancy": {"r²SCAN": 3.0, "PBEsol": 3.08, "RPBE": 2.55}, "Al interstitial": {"r²SCAN": 4.28, "PBEsol": 4.17, "RPBE": 3.84}, "Sc interstitial": {"r²SCAN": 5.09, "PBEsol": 4.93, "RPBE": 4.67}}, "Al": {"set mainly, in r²SCAN at 300 °C, by the": "Al vacancy", "activation energy, eV": {"r²SCAN": 2.97, "PBEsol": 3.08, "RPBE": 2.55, "spread": "0.53 eV, or 18% of their mean size"}, "r²SCAN prefactor, cm²/s": 3.0, "r²SCAN activation volume, in atoms' volumes": 1.16, "log10 of D, in cm²/s": {"100 °C": {"r²SCAN": -39.6, "PBEsol": -40.7, "RPBE": -33.9, "spread": 6.8}, "300 °C": {"r²SCAN": -25.7, "PBEsol": -26.2, "RPBE": -22.0, "spread": 4.2}, "400 °C": {"r²SCAN": -21.8, "PBEsol": -22.2, "RPBE": -18.6, "spread": 3.6}}}, "Sc": {"set mainly, in r²SCAN at 300 °C, by the": "Sc vacancy", "activation energy, eV": {"r²SCAN": 2.3, "PBEsol": 2.37, "RPBE": 1.95, "spread": "0.42 eV, or 19% of their mean size"}, "r²SCAN prefactor, cm²/s": 0.1, "r²SCAN activation volume, in atoms' volumes": 1.08, "log10 of D, in cm²/s": {"100 °C": {"r²SCAN": -32.1, "PBEsol": -33.6, "RPBE": -27.4, "spread": 6.2}, "300 °C": {"r²SCAN": -21.2, "PBEsol": -22.3, "RPBE": -18.1, "spread": 4.2}, "400 °C": {"r²SCAN": -18.2, "PBEsol": -19.2, "RPBE": -15.6, "spread": 3.6}}}, "whole formula units": {"set mainly, in r²SCAN at 300 °C, by the": "Al vacancy", "activation energy, eV": {"r²SCAN": 2.97, "PBEsol": 3.08, "RPBE": 2.55, "spread": "0.53 eV, or 18% of their mean size"}, "r²SCAN prefactor, cm²/s": 6.0, "r²SCAN activation volume, in atoms' volumes": 1.16, "log10 of D, in cm²/s": {"100 °C": {"r²SCAN": -39.3, "PBEsol": -40.4, "RPBE": -33.6, "spread": 6.8}, "300 °C": {"r²SCAN": -25.4, "PBEsol": -25.9, "RPBE": -21.7, "spread": 4.2}, "400 °C": {"r²SCAN": -21.5, "PBEsol": -21.9, "RPBE": -18.3, "spread": 3.6}}}}}, "0.2 at.% more Al": {"in any direction": {"each carrier's activation energy at its limiting saddle, eV": {"Al vacancy": {"r²SCAN": 3.53, "PBEsol": 3.58, "RPBE": 3.07}, "Sc vacancy": {"r²SCAN": 1.73, "PBEsol": 1.87, "RPBE": 1.43}, "Al antisite with a vacancy": {"r²SCAN": 1.54, "PBEsol": 1.69, "RPBE": 1.24}, "Sc antisite with a vacancy": {"r²SCAN": 5.25, "PBEsol": 5.24, "RPBE": 4.58}, "divacancy": {"r²SCAN": 3.0, "PBEsol": 3.08, "RPBE": 2.55}, "Al interstitial": {"r²SCAN": 3.72, "PBEsol": 3.67, "RPBE": 3.32}, "Sc interstitial": {"r²SCAN": 5.66, "PBEsol": 5.42, "RPBE": 5.18}}, "Al": {"set mainly, in r²SCAN at 300 °C, by the": "Al antisite with a vacancy", "activation energy, eV": {"r²SCAN": 1.53, "PBEsol": 1.69, "RPBE": 1.24, "spread": "0.45 eV, or 30% of their mean size"}, "r²SCAN prefactor, cm²/s": 2e-07, "r²SCAN activation volume, in atoms' volumes": 1.11, "log10 of D, in cm²/s": {"100 °C": {"r²SCAN": -27.4, "PBEsol": -29.5, "RPBE": -23.5, "spread": 6.0}, "300 °C": {"r²SCAN": -20.2, "PBEsol": -21.5, "RPBE": -17.6, "spread": 3.9}, "400 °C": {"r²SCAN": -18.2, "PBEsol": -19.3, "RPBE": -16.0, "spread": 3.3}}}, "Sc": {"set mainly, in r²SCAN at 300 °C, by the": "Sc vacancy", "activation energy, eV": {"r²SCAN": 1.71, "PBEsol": 1.86, "RPBE": 1.42, "spread": "0.44 eV, or 27% of their mean size"}, "r²SCAN prefactor, cm²/s": 0.0003, "r²SCAN activation volume, in atoms' volumes": 1.1, "log10 of D, in cm²/s": {"100 °C": {"r²SCAN": -26.5, "PBEsol": -28.5, "RPBE": -22.5, "spread": 6.0}, "300 °C": {"r²SCAN": -18.6, "PBEsol": -19.8, "RPBE": -16.0, "spread": 3.8}, "400 °C": {"r²SCAN": -16.3, "PBEsol": -17.4, "RPBE": -14.1, "spread": 3.3}}}, "whole formula units": {"set mainly, in r²SCAN at 300 °C, by the": "Al antisite with a vacancy", "activation energy, eV": {"r²SCAN": 1.57, "PBEsol": 1.72, "RPBE": 1.28, "spread": "0.45 eV, or 29% of their mean size"}, "r²SCAN prefactor, cm²/s": 8e-07, "r²SCAN activation volume, in atoms' volumes": 1.11, "log10 of D, in cm²/s": {"100 °C": {"r²SCAN": -27.6, "PBEsol": -29.6, "RPBE": -23.6, "spread": 6.0}, "300 °C": {"r²SCAN": -20.0, "PBEsol": -21.3, "RPBE": -17.4, "spread": 3.9}, "400 °C": {"r²SCAN": -17.9, "PBEsol": -19.1, "RPBE": -15.8, "spread": 3.3}}}}}, "0.2 at.% more Sc": {"in any direction": {"each carrier's activation energy at its limiting saddle, eV": {"Al vacancy": {"r²SCAN": 2.56, "PBEsol": 2.61, "RPBE": 2.2}, "Sc vacancy": {"r²SCAN": 2.71, "PBEsol": 2.84, "RPBE": 2.3}, "Al antisite with a vacancy": {"r²SCAN": 4.47, "PBEsol": 4.6, "RPBE": 3.84}, "Sc antisite with a vacancy": {"r²SCAN": 2.32, "PBEsol": 2.33, "RPBE": 1.98}, "divacancy": {"r²SCAN": 3.0, "PBEsol": 3.08, "RPBE": 2.55}, "Al interstitial": {"r²SCAN": 4.69, "PBEsol": 4.64, "RPBE": 4.19}, "Sc interstitial": {"r²SCAN": 4.68, "PBEsol": 4.46, "RPBE": 4.32}}, "Al": {"set mainly, in r²SCAN at 300 °C, by the": "Al vacancy", "shares in that control, as d ln D / d ln(the carrier's rate)": {"Al vacancy": 0.63, "Sc antisite with a vacancy": 0.37}, "activation energy, eV": {"r²SCAN": 2.47, "PBEsol": 2.49, "RPBE": 2.15, "spread": "0.34 eV, or 14% of their mean size"}, "r²SCAN prefactor, cm²/s": 0.03, "r²SCAN activation volume, in atoms' volumes": 0.88, "log10 of D, in cm²/s": {"100 °C": {"r²SCAN": -34.5, "PBEsol": -34.9, "RPBE": -30.0, "spread": 4.9}, "300 °C": {"r²SCAN": -23.2, "PBEsol": -23.6, "RPBE": -20.2, "spread": 3.4}, "400 °C": {"r²SCAN": -20.0, "PBEsol": -20.3, "RPBE": -17.3, "spread": 3.0}}}, "Sc": {"set mainly, in r²SCAN at 300 °C, by the": "Sc vacancy", "activation energy, eV": {"r²SCAN": 2.65, "PBEsol": 2.57, "RPBE": 2.29, "spread": "0.36 eV, or 14% of their mean size"}, "r²SCAN prefactor, cm²/s": 0.8, "r²SCAN activation volume, in atoms' volumes": 1.23, "log10 of D, in cm²/s": {"100 °C": {"r²SCAN": -35.1, "PBEsol": -35.6, "RPBE": -30.4, "spread": 5.2}, "300 °C": {"r²SCAN": -23.4, "PBEsol": -24.3, "RPBE": -19.9, "spread": 4.4}, "400 °C": {"r²SCAN": -19.9, "PBEsol": -20.9, "RPBE": -16.9, "spread": 4.0}}}, "whole formula units": {"set mainly, in r²SCAN at 300 °C, by the": "Sc vacancy", "shares in that control, as d ln D / d ln(the carrier's rate)": {"Al vacancy": 0.35, "Sc vacancy": 0.63}, "activation energy, eV": {"r²SCAN": 2.65, "PBEsol": 2.72, "RPBE": 2.22, "spread": "0.50 eV, or 20% of their mean size"}, "r²SCAN prefactor, cm²/s": 0.7, "r²SCAN activation volume, in atoms' volumes": 1.16, "log10 of D, in cm²/s": {"100 °C": {"r²SCAN": -35.9, "PBEsol": -36.8, "RPBE": -30.7, "spread": 6.1}, "300 °C": {"r²SCAN": -23.4, "PBEsol": -24.4, "RPBE": -20.1, "spread": 4.3}, "400 °C": {"r²SCAN": -20.0, "PBEsol": -20.8, "RPBE": -17.2, "spread": 3.6}}}}}}, "for reference, copper, calculated alike": {"set mainly, in r²SCAN at 300 °C, by the": "Cu vacancy", "activation energy, eV": {"r²SCAN": 1.96, "PBEsol": 2.07, "RPBE": 1.68, "spread": "0.39 eV, or 20% of their mean size"}, "r²SCAN prefactor, cm²/s": 0.05, "r²SCAN activation volume, in atoms' volumes": 0.83, "log10 of D, in cm²/s": {"100 °C": {"r²SCAN": -27.8, "PBEsol": -29.3, "RPBE": -24.1, "spread": 5.2}, "300 °C": {"r²SCAN": -18.6, "PBEsol": -19.5, "RPBE": -16.1, "spread": 3.4}, "400 °C": {"r²SCAN": -16.0, "PBEsol": -16.8, "RPBE": -13.9, "spread": 2.9}}}, "doubts": ["Some of these results are doubtful; see the notes after them."], "notes_on_the_results": {"doubts": ["For the Al interstitial: The potential's search left paths untried or unsettled that might be lower. In crystals of this type an interstitial's barrier can depend strongly on the cell's size and shape.", "For the Sc interstitial: The potential's search left paths untried or unsettled that might be lower. In crystals of this type an interstitial's barrier can depend strongly on the cell's size and shape."]}}